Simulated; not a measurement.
{"formula": "ScIr3Ge7", "space_group": "R-3c", "property": "Bader charges", "method": {"name": "r²SCAN, with Bader's analysis of the density", "program": "our DFT code", "known_error": "In our tests on over 100 crystals, our DFT code's and VASP's mean charges of an element differed by 0.01 e in the median, and by about 0.3 e at most, in perchlorates, where our DFT code's match a calculation with all the electrons."}, "notes": ["Sites are numbered by element in the order of the structure's list, and are given only where an element's atoms differ by 0.05 e or more.", "A Bader charge is not an oxidation state: in a salt it's usually smaller, and in an alloy it also counts how the atoms share the space.", "Our own script averages the atoms' charges, and gives any maximum of the density on a bond between two like atoms of a non-metal or metalloid to those atoms.", "Electrons between the atoms, as in an electride, count as an atom's unless the density has a maximum there.", "The values leave out spin–orbit coupling."], "structure": {"cell": {"a": 7.806, "c": 20.607}, "sites": [["Sc", "6b", 0, 0, 0], ["Ir", "18e", 0.3214, 0, 0.25], ["Ge", "6a", 0, 0, 0.25], ["Ge", "36f", 0.0134, 0.2077, 0.1361]], "relaxed_in": "r²SCAN", "starting_structure": "a guess, made by putting other elements into another crystal's structure, and relaxing or resizing it with learned potentials"}, "values": {"mean_charges_e": {"Sc": 1.72, "Ir": -1.13, "Ge": 0.24}, "charges_of_unlike_sites_e": {"Ge1": 0.38, "Ge2": 0.21}, "mean_basin_volumes_Å3": {"Sc": 11.7, "Ir": 21.2, "Ge": 15.1}}, "ground_state": {"method": "r²SCAN", "program": "our DFT code", "energy_above_hull_meV_per_atom": 50, "magnetic_order": "none"}, "run_times": {"this_property": ["Our DFT code, r²SCAN single point with Bader charges (22 atoms, 320 k-points): 32 s on 16 vCPUs (Intel Xeon)."]}}